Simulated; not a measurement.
{"formula": "Sr2AgF6", "space_group": "Cmce", "property": "band gap", "method": {"name": "HSE06, without phonons or spin–orbit coupling", "program": "dft", "known_error": "We have no test on such magnets, and in our tests on 44 magnetic insulators of 3d metals HSE06 missed the measured gap by 0.7 eV on average."}, "notes": ["The least direct gap is taken within one spin.", "HSE06's band edges were sought on its k-mesh, at points where the ground state's bands lie at or near their edges, and where its own levels pointed to a narrower gap. So a place that symmetry doesn't fix is usually taken from those bands, and is only rough.", "Coordinates of k are in the reciprocal axes of the conventional cell.", "The remaining notes are on the crystal's structure and ground state.", "r²SCAN can choose the wrong magnetic order, or give one to a crystal that really has none."], "caution": "The crystal's structure or ground state is in some doubt; see the notes after the results.", "values": {"band_gap_eV": 3.16, "gap_type": "between opposite spins", "valence_top_at": "Γ", "conduction_bottom_at": "near k = (0, 0.47, 0.4)", "least_direct_gap_eV": 3.84, "least_direct_gap_at": "Γ", "sizes_of_the_largest_moments_within_atomic_spheres_μB": {"Ag": 0.62}}, "structure": {"cell": {"a": 16.994, "b": 5.766, "c": 5.763}, "sites": [["Ag", "4a", 0, 0, 0], ["Sr", "8d", 0.3349, 0, 0], ["F", "8e", 0.25, 0.2439, 0.25], ["F", "16g", 0.0849, 0.1859, 0.8136]], "relaxed_in": "r²SCAN", "starting_structure": "a guess, made by putting other elements into another crystal's structure, and relaxing or resizing it with learned potentials"}, "ground_state": {"method": "r²SCAN", "program": "dft", "energy_above_hull_meV_per_atom": 3, "band_gap_eV": 1.39, "magnetic_order": "ferromagnetic", "kind_of_order_is_decided_in_this_method": false}, "notes_on_the_results": {"notes": ["The valence top is in the majority spin, and the conduction bottom in the other.", "The remaining notes are on the crystal's structure and ground state.", "The magnetic order is undecided, since the lowest states are too close to rank with confidence."]}, "run_times": {"this_property": ["HSE06 single point with band energies (18 atoms, 24 k-points, bands at 3 k-points, spin-polarised): 33 s on 16 vCPUs (AMD EPYC)."]}}